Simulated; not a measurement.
{"subject": "A substitution in water: the Si–O bond of Si(SiH₃)₃–OH, attacked in water by water, helped by H₃PO₄, with 3 further water molecules", "context": "The cluster is a free molecule that stands for one site of silicon, with no lattice to hold it. The etchant is met in hot phosphoric acid. Clusters and etchants are crossed systematically, so this needn't be a workable etch, and one step's rate isn't a film's etch rate.", "cluster_smiles": "[SiH3][Si:1]([SiH3])([SiH3])[OH:2]", "etchant_smiles": "[OH2:3].OP(O)(O)=O", "numbered_atoms": "1 is the centre, 2 leaves it, and 3 or an atom like it attacks. Protons on N, O, S and halogens are free to move, so the names are of the starting forms.", "total_charge": 0, "method": {"search": "A learned potential (OrbMol-v2), with a correction for the solvent that we fitted to DFT, searched at random for the complexes, intermediates and saddles, with protons passing directly or by way of the other molecules. It kept only paths on which the named etchant breaks the named bond, though a water may bind the centre too, and which leave the cluster's other bonds whole. So an attack by another of the molecules, on another bond or on a capping group may be faster. Most of that search ran on a quicker network that we taught to copy the potential, which then refined the lowest. All structures are closed shells, so no path by way of radicals, or of the solid's own electrons and holes, was searched.", "structures_and_vibrations": "B3LYP-D4 in PySCF, in a C-PCM continuum of water with SMD's radii (but at least 2 Å for metals), then converged the lowest candidates, followed each saddle downhill to both its ends by relaxations in short steps, and gave the vibrations, by differences of its forces. Its basis is def2-SVP on H to F, and def2-TZVP on heavier atoms without the main groups' f functions, with diffuse functions on N, chalcogens and halogens. Every structure, vibration and energy here is from DFT or beyond. ", "energies": "Final energies are single points by PySCF, in the def2-TZVPD basis with density fitting, in SMD's continuum of water at 25 °C, with SMD18's radii for Br and I and at least 2 Å for each metal. Elements past Kr have def2's scalar-relativistic core potentials, and there is no other relativity, no spin–orbit coupling and no counterpoise correction. The second continuum is C-PCM, with 1.2 times the van der Waals radii (1.32 Å for H, and at least 2.4 Å for metals) and no surface tensions. The values in a vacuum are on the same structures. There most ions with two or more negative charges don't bind their last electrons, which only the basis holds in.", "charges_and_bond_orders": "Charges, Wiberg's bond orders (both in intrinsic atomic orbitals) and frontier levels are ωB97M-V's in SMD. Atoms are numbered by their lines in that point's own structure, and angles are in degrees.", "free_energies": "A free energy adds to each method's energy the zero-point and thermal terms of a rigid rotor and harmonic oscillator, with Grimme's free-rotor entropy for soft modes, at 1 mol/L. Each state is the lowest arrangement that was found for it, with no symmetry number or entropy of conformers, so values are for one bond. Changes of conformer and of hydrogen bonds, the moves of protons away from an intermediate's centre or within the reactants' and products' complexes, and a metal's uptake of water are all taken to be fast.", "barriers_and_rates": "The barrier is the largest rise in free energy along the path, from the separate reactants, their complex, or any intermediate that is reached before that rise's top. B3LYP-D4, with estimated thermal terms, judges which minima off the path are so reached. But where such a minimum seemed deep enough to raise the barrier, and its way in lay within about 30 kJ/mol of that top, ωB97M-V at 25 °C settles it for all methods. Every method's barrier is along the path that is lowest by ωB97M-V, which needn't be its own lowest. Rates are Eyring's, with no tunnelling or recrossing. The continuum is that of pure water at 25 °C at every temperature, which is a rough stand-in for a hot or concentrated bath, and its own entropy is counted in the energy. Bringing molecules together costs a gas's entropy here, so a barrier from the separate reactants probably grows too fast with temperature, by roughly 15 kJ/mol in 100 K, and these rates give no reliable activation energy."}, "known_errors": "These calculations missed their check against measurements, in every method. On 31 measured rates of molecules in water, ωB97M-V's barriers are 13 kJ/mol (17%) off on average, which is over a hundredfold in rate. It orders 49 of 53 clearly different pairs of molecules' rates rightly, but its differences are about as far off as the measured ones are large. Against 19 etch rates of Si, Ge and their compounds, each taken as one site's barrier, it's 27 kJ/mol (30%) off, and orders only 16 of 21 clear pairs rightly, so it doesn't predict selectivities. Its 22 activation energies are 30 kJ/mol (51%) too low on average. No molecule tested an oxidation, fluoride's attack on Si, or any bond of Si or Ge but Si–O, and nothing tested HfO₂, ZrO₂, a low-k film or any III–V compound but AlN. For Si–O bonds, ωB97M-V's barriers are 13 kJ/mol (19%) too high on average for four methylsiloxanes with H₃O⁺ and OH⁻, but 30 (30%) too low against six etch rates of silica. Water's own path also runs in such a bath, so a barrier above water's doesn't mean that this etchant slows the step. In our own tests, three new searches in place of the one, with an earlier and less thorough way of following them up, moved 102 barriers by 4 kJ/mol (6%) on average, 13 of them by over 10, and by at most 26. Converging and vibrating the structures again in a triple-zeta basis on every atom moved 21 smaller cases' barriers by 1.2 kJ/mol (1.4%) on average, and by at most 4. The forces leave out the grid's response. Adding it, on a finer grid, moved 34 structures' free energies by 0.3 kJ/mol on average (0.4% of a typical barrier), and by at most 3.", "separate_reactants": {"about": "The zero of every level is the cluster alone at 1 mol/L, and the etchant together with its waters at 1 mol/L, each in the continuum.", "cluster": {"centre": "Si2", "centre's_charge": 0.52, "centre's_neighbours": [{"atoms": "Si2–O1", "group": "OH, which leaves", "length_ang": 1.682, "bond_order": 0.74, "charge": -0.9, "hydrogen_bonds_accepted": 0}, {"atoms": "Si2–Si3", "group": "SiH₃", "length_ang": 2.348, "bond_order": 0.97, "charge": 0.39, "angle_from_the_leaving_atom": 106}, {"atoms": "Si2–Si4", "group": "SiH₃", "length_ang": 2.355, "bond_order": 0.95, "charge": 0.36, "angle_from_the_leaving_atom": 111}, {"atoms": "Si2–Si5", "group": "SiH₃", "length_ang": 2.355, "bond_order": 0.95, "charge": 0.36, "angle_from_the_leaving_atom": 111}], "highest_filled_eV": -9.275, "lowest_empty_eV": 0.667}, "etchant_with_its_waters": {"molecules": "H₃PO₄ + 4 H₂O", "highest_filled_eV": -11.133}}, "mechanism": "direct: no adduct of the new group was found to lie on the path", "lowest_path_found": [{"point": "the reactants' complex", "molecules": "Si₄H₁₀O + H₃PO₄ + 4 H₂O", "free_energy_at_25_C_kJ_per_mol": {"ωB97M-V": 17.1, "PBE0-D3(BJ)": 9.6, "r²SCAN-D4": 11.2, "LC-ωPBE-D3(BJ)": 14.0, "ωB97M-V in C-PCM": 21.9}, "energy_without_thermal_terms_by_ωB97M-V_kJ_per_mol": -43.7, "centre": "Si2", "centre's_charge": 0.49, "centre's_neighbours": [{"atoms": "Si2–O5", "group": "OH, which leaves", "length_ang": 1.683, "bond_order": 0.73, "charge": -0.87, "hydrogen_bonds_accepted": 1}, {"atoms": "Si2–Si1", "group": "SiH₃", "length_ang": 2.348, "bond_order": 0.98, "charge": 0.39, "angle_from_the_leaving_atom": 107}, {"atoms": "Si2–Si3", "group": "SiH₃", "length_ang": 2.358, "bond_order": 0.95, "charge": 0.36, "angle_from_the_leaving_atom": 111}, {"atoms": "Si2–Si4", "group": "SiH₃", "length_ang": 2.354, "bond_order": 0.96, "charge": 0.37, "angle_from_the_leaving_atom": 110}]}, {"point": "saddle 1", "what": "Between the two ends of its descents, Si2–O14 forms, Si2–O5 breaks, H33 moves from O13 to O5 and H34 moves from O14 to O7.", "unstable_mode_per_cm": "305i", "that_mode_mostly_changes": ["O13–H33", "O5–H33"], "free_energy_at_25_C_kJ_per_mol": {"ωB97M-V": 73.2, "PBE0-D3(BJ)": 77.5, "r²SCAN-D4": 76.5, "LC-ωPBE-D3(BJ)": 70.4, "ωB97M-V in C-PCM": 80.2}, "energy_without_thermal_terms_by_ωB97M-V_kJ_per_mol": 10.1, "centre": "Si2", "centre's_charge": 0.42, "centre's_neighbours": [{"atoms": "Si2–O5", "group": "OH₂, which leaves", "length_ang": 1.833, "bond_order": 0.51, "charge": -0.74, "hydrogen_bonds_accepted": 0}, {"atoms": "Si2–Si1", "group": "SiH₃", "length_ang": 2.348, "bond_order": 0.98, "charge": 0.41, "angle_from_the_leaving_atom": 100}, {"atoms": "Si2–Si3", "group": "SiH₃", "length_ang": 2.343, "bond_order": 0.97, "charge": 0.42, "angle_from_the_leaving_atom": 98}, {"atoms": "Si2–Si4", "group": "SiH₃", "length_ang": 2.344, "bond_order": 0.98, "charge": 0.42, "angle_from_the_leaving_atom": 94}, {"atoms": "Si2–O14", "group": "OH₂", "length_ang": 2.48, "bond_order": 0.16, "charge": -0.77, "hydrogen_bonds_accepted": 0, "angle_from_the_leaving_atom": 176}], "other_changing_bonds": [{"atoms": "O5–H33", "length_ang": 1.148, "bond_order": 0.48}, {"atoms": "O13–H33", "length_ang": 1.275, "bond_order": 0.36}]}, {"point": "the products' complex", "molecules": "Si₄H₁₀O + H₃PO₄ + 4 H₂O", "free_energy_at_25_C_kJ_per_mol": {"ωB97M-V": 19.1, "PBE0-D3(BJ)": 11.9, "r²SCAN-D4": 13.2, "LC-ωPBE-D3(BJ)": 16.5, "ωB97M-V in C-PCM": 23.0}, "energy_without_thermal_terms_by_ωB97M-V_kJ_per_mol": -43.0, "centre": "Si2", "centre's_charge": 0.49, "centre's_neighbours": [{"atoms": "Si2–O5", "group": "OH₂, which leaves", "length_ang": 6.965, "bond_order": 0, "charge": -0.75, "hydrogen_bonds_accepted": 1}, {"atoms": "Si2–Si1", "group": "SiH₃", "length_ang": 2.348, "bond_order": 0.98, "charge": 0.39}, {"atoms": "Si2–Si3", "group": "SiH₃", "length_ang": 2.354, "bond_order": 0.96, "charge": 0.37}, {"atoms": "Si2–Si4", "group": "SiH₃", "length_ang": 2.358, "bond_order": 0.95, "charge": 0.36}, {"atoms": "Si2–O6", "group": "OH", "length_ang": 1.682, "bond_order": 0.73, "charge": -0.87, "hydrogen_bonds_accepted": 1}]}], "barrier": {"at_25_C_kJ_per_mol": {"ωB97M-V": 73.2, "PBE0-D3(BJ)": 77.5, "r²SCAN-D4": 76.5, "LC-ωPBE-D3(BJ)": 70.4, "ωB97M-V in C-PCM": 80.2}, "range_over_the_methods_kJ_per_mol": 9.8, "that_range_as_percent_of_ωB97M-V's_barrier": 13, "by_ωB97M-V_it_runs": "from the separate reactants to saddle 1", "its_parts_by_ωB97M-V_kJ_per_mol": {"energy_in_a_vacuum": 20.6, "the_continuum": -10.5, "zero_point_energy": 4.3, "thermal_enthalpy": -2.3, "minus_T_times_entropy": 61.1}, "the_same_rise_by_the_structures'_B3LYP-D4_kJ_per_mol": 74.7}, "rates": [{"celsius": 25, "barrier_by_ωB97M-V_kJ_per_mol": 73.2, "log10_of_the_rate_per_second_with_1_mol_per_L_of_etchant": {"ωB97M-V": 0.0, "PBE0-D3(BJ)": -0.8, "r²SCAN-D4": -0.6, "LC-ωPBE-D3(BJ)": 0.5, "ωB97M-V in C-PCM": -1.3}, "log10_of_the_dilute_rate_constant_from_the_separate_reactants_by_ωB97M-V_L_per_mol_s": 0.0}, {"celsius": 80, "barrier_by_ωB97M-V_kJ_per_mol": 84.7, "log10_of_the_rate_per_second_with_1_mol_per_L_of_etchant": {"ωB97M-V": 0.3, "PBE0-D3(BJ)": -0.3, "r²SCAN-D4": -0.1, "LC-ωPBE-D3(BJ)": 0.7, "ωB97M-V in C-PCM": -0.7}}, {"celsius": 160, "barrier_by_ωB97M-V_kJ_per_mol": 101.5, "log10_of_the_rate_per_second_with_1_mol_per_L_of_etchant": {"ωB97M-V": 0.7, "PBE0-D3(BJ)": 0.2, "r²SCAN-D4": 0.3, "LC-ωPBE-D3(BJ)": 1.0, "ωB97M-V in C-PCM": -0.1}}], "starts_in_the_search": 10411, "series": ["Si–OH, with H or SiH₃ on the centre, in which what changes is the number of SiH₃ groups on the centre", "Si(SiH₃)₃–OH with each etchant"], "structures_ang": {"the separate cluster": ["O 1.769 0.957 -0.796", "Si 0.400 0.199 -0.180", "Si 0.738 -2.098 -0.523", "Si 0.139 0.630 2.121", "Si -1.545 0.896 -1.312", "H 1.812 1.925 -0.749", "H 1.955 -2.570 0.191", "H -0.440 -2.839 0.001", "H 0.890 -2.403 -1.970", "H 1.317 0.153 2.893", "H -0.026 2.088 2.373", "H -1.073 -0.075 2.619", "H -1.761 2.358 -1.143", "H -2.724 0.178 -0.758", "H -1.449 0.602 -2.767"], "the reactants' complex": ["Si 0.680 1.925 -2.220", "Si -1.355 1.215 -1.290", "Si -1.840 -0.991 -1.968", "Si -3.096 2.624 -2.015", "O -1.208 1.317 0.384", "O -3.079 0.300 1.933", "O 1.301 -1.785 3.195", "P 0.169 -1.290 2.240", "O 0.607 0.181 1.844", "O -1.158 -1.373 2.903", "O 0.175 -2.141 0.923", "O 2.085 -1.778 -0.772", "O 3.174 0.270 0.680", "O 3.727 -1.816 2.347", "H 1.090 3.240 -1.659", "H 1.763 0.940 -1.970", "H 0.498 2.066 -3.689", "H -0.617 -1.825 -2.093", "H -2.510 -0.953 -3.297", "H -2.762 -1.635 -0.995", "H -4.398 2.196 -1.436", "H -2.846 4.033 -1.611", "H -3.198 2.565 -3.498", "H -1.993 0.998 0.926", "H -3.734 -0.212 1.434", "H -2.465 -0.372 2.324", "H 2.260 -1.827 2.833", "H -0.055 0.661 1.242", "H 0.938 -1.990 0.257", "H 1.698 -1.492 -1.614", "H 2.569 -0.991 -0.428", "H 3.616 1.104 0.459", "H 2.322 0.501 1.105", "H 3.920 -2.602 1.811", "H 3.724 -1.060 1.713"], "saddle 1": ["Si 2.694 -2.268 -2.185", "Si 0.935 -1.196 -1.057", "Si -0.419 0.141 -2.424", "Si 1.308 -0.936 1.242", "O -0.213 -2.611 -0.855", "O -1.593 1.428 3.500", "O 1.582 2.797 0.033", "P 0.192 2.666 0.580", "O -0.575 4.005 0.091", "O 0.255 2.789 2.169", "O -0.606 1.455 0.190", "O -2.538 0.087 1.247", "O -2.258 -2.393 0.428", "O 2.583 0.650 -1.206", "H 3.857 -2.469 -1.280", "H 3.140 -1.459 -3.350", "H 2.258 -3.602 -2.683", "H -0.395 -0.528 -3.763", "H 0.049 1.528 -2.635", "H -1.835 0.111 -1.983", "H 2.008 0.315 1.601", "H 2.171 -2.078 1.660", "H 0.042 -1.042 2.007", "H -0.382 -3.195 -1.614", "H -2.278 1.997 3.884", "H -2.054 0.900 2.807", "H -2.198 -2.949 1.222", "H -1.517 4.023 0.332", "H -0.468 2.296 2.664", "H -1.820 0.635 0.800", "H -3.380 0.452 0.934", "H -2.375 -1.442 0.754", "H -1.182 -2.509 -0.246", "H 2.222 1.465 -0.753", "H 2.789 0.937 -2.108"], "the products' complex": ["Si 0.967 -2.854 0.339", "Si -0.287 -1.786 -1.334", "Si -0.348 -3.126 -3.268", "Si -2.496 -1.432 -0.588", "O 1.349 3.074 3.379", "O 0.478 -0.328 -1.678", "O -0.583 3.156 -1.162", "P -0.097 2.588 0.121", "O -1.254 1.823 0.853", "O 1.107 1.570 -0.033", "O 0.465 3.711 1.050", "O -0.646 0.214 2.776", "O 2.041 0.605 2.450", "O -0.707 1.411 -3.252", "H 2.400 -2.949 -0.048", "H 0.429 -4.229 0.523", "H 0.868 -2.131 1.632", "H -0.987 -4.430 -2.948", "H -1.135 -2.467 -4.345", "H 1.025 -3.382 -3.783", "H -2.551 -1.085 0.856", "H -3.133 -0.337 -1.366", "H -3.284 -2.678 -0.794", "H 0.636 2.975 4.029", "H 1.949 0.838 1.503", "H 0.046 0.267 -2.365", "H 0.784 3.450 1.989", "H -1.004 1.189 1.616", "H 0.903 0.780 -0.638", "H -0.938 -0.679 2.534", "H 0.339 0.178 2.759", "H 1.688 2.161 3.219", "H 2.822 0.036 2.526", "H -0.688 2.128 -2.568", "H -0.159 1.736 -3.983"]}, "run_times": ["search by a learned potential (OrbMol-v2) plus a model of solvation (35 atoms): 797 s on 32 vCPUs (Intel Xeon).", "convergence of saddles, with the descents to their ends, by B3LYP-D4 in C-PCM water, in PySCF (35 atoms): 1,425 s on 16 vCPUs (Intel Xeon).", "relaxation of the lowest candidates by B3LYP-D4 in C-PCM water, in PySCF, 2 runs (35 atoms): 654 to 1,681 s each on 16 vCPUs (AMD EPYC).", "vibrations by B3LYP-D4 in C-PCM water, in PySCF, 3 runs (35 atoms): 1,993 to 2,521 s each on 32 vCPUs (AMD EPYC, Intel Xeon).", "search by a learned potential (OrbMol-v2) plus a model of solvation, 2 runs (15 to 20 atoms): 21 to 636 s each on 16 vCPUs (AMD EPYC, Intel Xeon).", "relaxation of the lowest candidates by B3LYP-D4 in C-PCM water, in PySCF, 2 runs (3 to 15 atoms): 17 to 36 s each on 4 vCPUs (AMD EPYC).", "vibrations by B3LYP-D4 in C-PCM water, in PySCF, 2 runs (15 to 20 atoms): 125 to 343 s each on 16 vCPUs (AMD EPYC).", "relaxation of the lowest candidates by B3LYP-D4 in C-PCM water, in PySCF (20 atoms): 182 s on 8 vCPUs (AMD EPYC).", "search by a learned potential (OrbMol-v2) plus a model of solvation (3 atoms): 10 s on 4 vCPUs (AMD EPYC).", "vibrations by B3LYP-D4 in C-PCM water, in PySCF (3 atoms): 7 s on 4 vCPUs (AMD EPYC).", "def2-TZVPD single points in PySCF, in four functionals in SMD water, and in ωB97M-V also in C-PCM and a vacuum, 3 runs (35 atoms): 1,148 to 1,477 s each on 8 vCPUs (AMD EPYC, Intel Xeon).", "def2-TZVPD single points in PySCF, in four functionals in SMD water, and in ωB97M-V also in C-PCM and a vacuum, 3 runs (3 to 20 atoms): 18 to 464 s each on 4 vCPUs (AMD EPYC, Intel Xeon)."]}